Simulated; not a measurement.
{"material": "P-4m2 HgCdTe₂(100) [zincblende (110)] on F-43m GaP(110)", "family": "junctions of semiconductors and insulators", "design": {"substrate": "GaP", "film": "HgCdTe2", "fit": 1}, "method": "One abrupt interface between two stoichiometric slabs in vacuum, at 0 K, with the film strained to the substrate. Indices are on the axes of each space group's standard setting. Each crystal was relaxed beforehand in r²SCAN+rVV10 in VASP. The learned potential PET-MAD ranked its faces and endings, and with D3 chose the arrangement, and but for magnetic metals and some other magnets set the film's thinning and inner displacements and each slab's far face, which DFT holds as they are. r²SCAN+rVV10 in our DFT code (PAW, 480 eV, dipole correction) relaxed up to 6 Å on each side of the interface, and the same atoms of each slab alone, for up to three pairs of endings. The values are those of the pair with the highest work of separation less the cost of its two cuts, which is the potential's less what the bare slabs gain in DFT. Band edges are those of the unstrained bulk crystals in HSE06, plus any spin–orbit shift from r²SCAN in VASP, lined up by the atoms' potentials in each slab's middle, and followed to the interface along any field there.", "check_against_measurements": {"summary": "The valence offsets were compared with published measurements on 103 pairs, whatever face was measured, and the conduction offsets on 40, many of them derived from measured gaps. They were 0.91 and 0.93 eV off (root mean square). Half of the valence offsets were within 0.38 eV, but 19 missed by over 1 eV, and the worst by 3.9 eV. Sorted afterwards, those with a face that is said to be made neutral by a partly filled plane, or with a warning of a field, did no better than predicting no change, and those with a gap of over 6 eV were about 1.2 eV off. The work and the dipole are unchecked. About a fifth of the library was added after this comparison: most of its magnets, ordered alloys and semimetals, every crystal of over 24 atoms, and those with Pr, Nd or a noble gas.", "properties": {"valence offset": {"bar": "missed, with a mean error in a change of 0.92 eV, against a bar of 0.35 and 1.76 for predicting no change", "least_change_taken_as_resolved": "0.95 eV"}, "conduction offset": {"bar": "missed, with a mean error in a change of 0.70 eV, against a bar of 0.35 and 1.42 for predicting no change", "least_change_taken_as_resolved": "0.95 eV"}}}, "known_limit": "Our DFT code often warns that a k-mesh, which is shifted off Γ, lacks the crystal's symmetry. For 107 bulk crystals with that warning, the HSE06 gaps were within 0.1 eV of VASP's. Its effect on the slabs is untested.", "warnings": ["Spin–orbit coupling may close or invert HgCdTe₂'s gap, which these edges don't allow for, so they may be out by a few tenths of an eV.", "Under this face, HgCdTe₂'s ordered cell has planes with unlike shares of Hg and Cd, where a random alloy's are alike. So its bare levels and the values belong to this ordering and ending, and needn't be the alloy's.", "HgCdTe₂ is a small ordered cell, which stands for a crystal whose mixed atoms are usually disordered. Its gap and band edges may differ from a random one's by a few tenths of an eV.", "Nothing tests how far the two crystals would react in time, or whether this interface could be grown. Other faces, endings or oxygen contents can give very different values."], "caution": "Some of these results are doubtful; see the notes after them.", "substrate": {"formula": "GaP", "space_group": "F-43m", "lattice_lengths_A": [5.434, 5.434, 5.434], "face": "(110)", "cells_in_the_ending": 1, "outer_planes_before_relaxing": "GaP, GaP at 1.9 Å", "on_the_relaxed_bare_face": "each element's outermost atom lies at a depth of 0.0 Å for P and 0.6 Å for Ga", "hse06_gap_eV": 2.21, "r2scan_rvv10_gap_without_spin_orbit_coupling_eV": 1.79, "spin_orbit_coupling_included": true, "bare_ionisation_energy_eV": 5.75, "bare_electron_affinity_eV": 3.54}, "film": {"formula": "HgCdTe2", "space_group": "P-4m2", "lattice_lengths_A": [4.609, 4.609, 6.555], "face": "(100)", "cells_in_the_ending": 1, "outer_planes_before_relaxing": "HgTe, CdTe at 2.3 Å", "on_the_relaxed_bare_face": "each element's outermost atom lies at a depth of 0.0 Å for Te, 0.8 Å for Hg and 2.4 Å for Cd", "note": "The lattice lengths are the unstrained crystal's, and the bare levels the strained film's.", "hse06_gap_eV": 0.43, "r2scan_rvv10_gap_without_spin_orbit_coupling_eV": 0.29, "spin_orbit_coupling_included": true, "bare_ionisation_energy_eV": 5.23, "bare_electron_affinity_eV": 4.8}, "fit": "2 cells of HgCdTe₂(100) on 3 of GaP(110), with [001] along [1-1-2], in 62.6 Å² and 100 atoms; the film is strained by +2.1% and +1.5% in the plane and −1.6% along its normal", "values": {"valence_offset_eV": 0.15, "conduction_offset_eV": -1.63, "work_of_separation_J_per_m2": 0.65, "shortest_distance_across_A": 2.42, "interface_dipole_eV": -0.37, "alignment": "between types I and II, as the two valence edges are nearly level"}, "standard_errors": {}, "definitions": {"valence_offset_eV": "The film's valence edge less the substrate's.", "conduction_offset_eV": "The film's conduction edge less the substrate's.", "work_of_separation_J_per_m2": "The energy to part the interface into two relaxed slabs, with the film still strained.", "shortest_distance_across_A": "The shortest distance between an atom of the substrate and one of the film.", "interface_dipole_eV": "How far joining raises the film's levels against the substrate's, from where a common vacuum level puts them."}, "search": ["the learned potential PET-MAD, with D3's dispersion, relaxed 64 placings of 2 pairs of endings, and has a work of separation of 0.67 J/m² for this one", "GaP ends, before relaxing and in one cell of its face, in GaP, GaP at 1.9 Å", "HgCdTe₂ ends, before relaxing and in one cell of its face, in HgTe, CdTe at 2.3 Å", "HgCdTe₂'s indices are on its ordered cell's axes, and its (100) is the (110) face of its parent zincblende"], "other_endings": ["in the same DFT with HgCdTe₂ ending in CdTe, HgTe at 2.3 Å, which ranks 0.07 J/m² behind: valence offset −0.11 eV, conduction offset −1.89 eV, dipole −0.72 eV and work of separation 0.58 J/m², with a bare ionisation energy of 5.14 eV for HgCdTe₂ and Cd–P nearest across (its joined cell's furthest atom, of Te, moved 1.48 Å; less sure, for charge in r²SCAN's own bands and a rearranged joined cell)"], "bonding": "shortest distance across 2.42 Å (Hg–P, the film's atom first); contacts within 1.17 times their covalent radii and 0.7 Å of both atoms' shortest: Hg–P 1.6 per nm² at 2.42 Å, Hg–Ga 1.6 per nm² at 2.49 Å, Te–P 1.6 per nm² at 2.55 Å, Te–Ga 3.2 per nm² at 2.66–3.02 Å", "structure": {"cell_A": [[3.843, 5.434, 0.0], [-7.685, 5.434, 0.0], [0.0, 0.0, 53.76]], "symbols": "Ga P Ga P Ga P Ga P Ga P Ga P Ga P Ga P Ga P Ga P Ga P Ga P Ga P Ga P Ga P Ga P Ga P Ga P Ga P Ga P Ga P Ga P Ga P Ga P Ga P Ga P Ga P Ga P Ga P Ga P Cd Te Hg Te Cd Te Hg Te Cd Te Hg Te Cd Te Hg Te Cd Te Hg Te Cd Te Hg Te Cd Te Hg Te Cd Te Hg Te Cd Te Hg Te Cd Te Hg Te", "substrate_atoms": 60, "positions_from_the_learned_potential_A": [[-1.93, 7.77, 7.38], [-3.85, 6.64, 6.78], [-3.84, 5.44, 8.83], [-5.77, 4.08, 8.92], [-1.92, 8.14, 10.85], [-3.84, 6.77, 10.81], [-3.84, 5.43, 12.74], [-1.92, 9.51, 12.74], [-1.92, 8.15, 14.67], [-3.84, 6.79, 14.67], [-3.84, 5.43, 16.59], [-1.92, 9.51, 16.59], [-1.92, 8.15, 18.51], [-3.84, 6.79, 18.51], [-3.85, 5.43, 20.42], [-5.78, 4.09, 20.41], [-1.92, 8.11, 22.26], [-3.9, 6.85, 22.29], [-3.89, 5.48, 24.16], [-1.84, 9.36, 24.24], [-5.77, 7.77, 7.38], [-0.01, 1.2, 6.78], [-0.0, 0.0, 8.83], [1.92, 4.08, 8.92], [-5.76, 8.14, 10.85], [-0.0, 1.34, 10.81], [0.0, 0.0, 12.74], [1.92, 4.08, 12.74], [1.92, 2.72, 14.67], [0.0, 1.36, 14.67], [0.0, 0.0, 16.59], [1.92, 4.08, 16.59], [1.92, 2.72, 18.51], [0.0, 1.36, 18.51], [3.82, 5.44, 20.46], [1.91, 4.05, 20.45], [1.85, 2.78, 22.46], [0.02, 1.27, 22.47], [-3.97, 10.63, 24.38], [1.78, 3.94, 24.51], [-1.93, 2.34, 7.38], [-0.01, 6.64, 6.78], [-0.0, 5.44, 8.83], [-1.92, 4.08, 8.92], [-1.92, 2.7, 10.85], [-0.0, 6.77, 10.81], [0.0, 5.43, 12.74], [-1.92, 4.08, 12.74], [-1.92, 2.72, 14.67], [0.0, 6.79, 14.67], [0.0, 5.43, 16.59], [-1.92, 4.08, 16.59], [-1.92, 2.72, 18.51], [-0.0, 6.79, 18.51], [0.03, 5.41, 20.38], [-1.9, 4.08, 20.42], [-1.86, 2.71, 22.34], [0.04, 6.85, 22.23], [0.04, 5.45, 24.07], [-1.93, 4.22, 24.14], [-1.82, 7.23, 46.19], [-4.5, 7.52, 46.98], [-5.36, 6.3, 44.61], [-4.4, 3.58, 44.47], [-1.56, 7.59, 42.23], [-4.42, 7.63, 42.24], [-5.39, 6.22, 39.97], [-4.41, 3.53, 39.97], [-1.56, 7.59, 37.7], [-4.42, 7.63, 37.7], [-5.39, 6.22, 35.43], [-4.41, 3.53, 35.43], [-1.56, 7.59, 33.16], [-4.42, 7.63, 33.16], [-5.39, 6.22, 30.89], [-4.41, 3.53, 30.89], [-1.55, 7.45, 28.76], [-4.33, 7.81, 28.8], [-4.32, 6.74, 26.27], [-0.86, 7.64, 25.88], [2.02, 4.51, 46.19], [-0.66, 4.8, 46.98], [-1.52, 3.58, 44.61], [-0.55, 0.87, 44.47], [2.28, 4.87, 42.23], [-0.58, 4.91, 42.24], [-1.55, 3.5, 39.97], [-0.57, 0.82, 39.97], [2.28, 4.87, 37.7], [-0.58, 4.91, 37.7], [-1.55, 3.5, 35.43], [-0.57, 0.82, 35.43], [2.28, 4.87, 33.16], [-0.58, 4.91, 33.16], [-1.55, 3.5, 30.89], [-0.57, 0.82, 30.89], [2.19, 4.97, 28.58], [-0.62, 4.79, 28.48], [-1.45, 3.03, 26.19], [0.07, 0.87, 26.78]], "relaxed_positions_A": [[-1.93, 7.77, 7.38], [-3.85, 6.64, 6.78], [-3.84, 5.44, 8.83], [-5.77, 4.08, 8.92], [-1.92, 8.14, 10.85], [-3.84, 6.77, 10.81], [-3.84, 5.43, 12.74], [-1.92, 9.51, 12.74], [-1.92, 8.15, 14.67], [-3.84, 6.79, 14.67], [-3.84, 5.43, 16.59], [-1.92, 9.51, 16.59], [-1.92, 8.15, 18.51], [-3.84, 6.79, 18.51], [-3.85, 5.43, 20.42], [-5.78, 4.09, 20.41], [-1.92, 8.11, 22.27], [-3.89, 6.84, 22.3], [-3.9, 5.48, 24.18], [-1.83, 9.36, 24.25], [-5.77, 7.77, 7.38], [-0.01, 1.2, 6.78], [-0.0, 0.0, 8.83], [1.92, 4.08, 8.92], [-5.76, 8.14, 10.85], [-0.0, 1.34, 10.81], [0.0, 0.0, 12.74], [1.92, 4.08, 12.74], [1.92, 2.72, 14.67], [0.0, 1.36, 14.67], [0.0, 0.0, 16.59], [1.92, 4.08, 16.59], [1.92, 2.72, 18.51], [0.0, 1.36, 18.51], [3.82, 5.44, 20.47], [1.92, 4.05, 20.46], [1.86, 2.78, 22.47], [0.03, 1.27, 22.48], [-3.95, 10.63, 24.4], [1.8, 3.93, 24.54], [-1.93, 2.34, 7.38], [-0.01, 6.64, 6.78], [-0.0, 5.44, 8.83], [-1.92, 4.08, 8.92], [-1.92, 2.7, 10.85], [-0.0, 6.77, 10.81], [0.0, 5.43, 12.74], [-1.92, 4.08, 12.74], [-1.92, 2.72, 14.67], [0.0, 6.79, 14.67], [0.0, 5.43, 16.59], [-1.92, 4.08, 16.59], [-1.92, 2.72, 18.51], [0.0, 6.79, 18.51], [0.02, 5.41, 20.39], [-1.9, 4.08, 20.43], [-1.85, 2.71, 22.35], [0.05, 6.84, 22.24], [0.06, 5.45, 24.07], [-1.92, 4.24, 24.15], [-1.81, 7.25, 46.19], [-4.49, 7.54, 46.98], [-5.35, 6.32, 44.6], [-4.38, 3.61, 44.47], [-1.55, 7.61, 42.23], [-4.41, 7.65, 42.23], [-5.38, 6.24, 39.96], [-4.4, 3.56, 39.96], [-1.55, 7.61, 37.69], [-4.41, 7.65, 37.7], [-5.38, 6.24, 35.43], [-4.4, 3.56, 35.43], [-1.55, 7.61, 33.16], [-4.41, 7.65, 33.16], [-5.38, 6.24, 30.89], [-4.4, 3.56, 30.89], [-1.56, 7.47, 28.76], [-4.33, 7.84, 28.83], [-4.32, 6.76, 26.28], [-0.88, 7.67, 25.89], [2.04, 4.54, 46.19], [-0.64, 4.82, 46.98], [-1.5, 3.6, 44.6], [-0.54, 0.89, 44.47], [2.29, 4.89, 42.23], [-0.56, 4.93, 42.23], [-1.54, 3.52, 39.96], [-0.55, 0.84, 39.96], [2.29, 4.89, 37.69], [-0.56, 4.93, 37.7], [-1.54, 3.52, 35.43], [-0.55, 0.84, 35.43], [2.29, 4.89, 33.16], [-0.56, 4.93, 33.16], [-1.54, 3.52, 30.89], [-0.55, 0.84, 30.89], [2.16, 4.98, 28.57], [-0.65, 4.8, 28.49], [-1.47, 2.99, 26.17], [0.08, 0.86, 26.81]], "largest_force_eV_per_A": 0.022}, "notes_on_the_results": {"warnings": ["The joined cell has rearranged, moving an atom of Te in HgCdTe₂ by 1.4 Å, and another search could end elsewhere."]}, "run_times": ["structure search with the learned potential PET-MAD and D3 (100 atoms): 200 s on 16 vCPUs (AMD EPYC).", "r²SCAN+rVV10 potentials and edges of a bulk crystal in our DFT code, 2 runs (2 to 4 atoms): 3 to 4 s each on 16 vCPUs (AMD EPYC).", "HSE06 band edges of a bulk crystal in our DFT code, 2 runs (2 to 4 atoms): 8 s each on 16 vCPUs (AMD EPYC, Intel Xeon).", "r²SCAN+rVV10 relaxation of a slab in our DFT code, 5 runs (40 to 100 atoms): 42 to 230 s each on 16 vCPUs (AMD EPYC, Intel Xeon).", "r²SCAN+rVV10 single point of a slab in our DFT code, 5 runs (40 to 100 atoms): 25 to 104 s each on 16 vCPUs (AMD EPYC, Intel Xeon)."]}